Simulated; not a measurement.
{"formula": "KDyW2O8", "space_group": "C2/c", "property": "effective masses", "method": {"name": "r²SCAN without spin–orbit coupling or phonons, as the bare bands' conductivity masses, averaged over each edge's carriers at 300 K", "program": "Our DFT code and BoltzTraP2 26.3.1"}, "notes": ["A carrier's mass is the harmonic mean over directions.", "The distance to the next band is the least at one k-point, among the states within 0.1 eV of the edge.", "Spin–orbit coupling on its heavy atoms can change the masses markedly.", "Real 4f levels, which are left out, can lie within the gap, and then take the place of a band edge.", "Coordinates of k are in the reciprocal axes of the conventional cell.", "The remaining notes are on the crystal's structure and ground state.", "Dy is calculated as trivalent, with its 4f electrons held in the core, so their moment and levels are left out. Its PAW file is pslibrary's, regenerated with an added f projector that was set by agreement with VASP.", "The gap in r²SCAN is usually too narrow, but the 4f levels that are left out, above all Pr's and Tb's, can really lie inside a wide gap, and make the real one narrower still.", "The ground state's values with spin–orbit coupling are our DFT code's without it, plus the changes that VASP finds in r²SCAN, since our DFT code can't add it with our PAW files that hold 4f electrons in the core."], "caution": "Some of these results are doubtful; see the notes after them.", "structure": {"cell": {"a": 10.641, "b": 10.353, "c": 7.549, "beta": 130.8}, "sites": [["K", "4e", 0, 0.2006, 0.25], ["Dy", "4e", 0, 0.7721, 0.25], ["W", "8f", 0.1967, 0.5006, 0.7364], ["O", "8f", 0.0239, 0.3918, 0.9711], ["O", "8f", 0.1255, 0.0808, 0.6879], ["O", "8f", 0.1914, 0.4241, 0.4437], ["O", "8f", 0.2259, 0.1578, 0.1256]], "relaxed_in": "r²SCAN", "starting_structure": "a guess, made by putting other elements into another crystal's structure, and relaxing or resizing it with learned potentials"}, "values": {"electron_mass_mₑ": 4.0, "electron_masses_by_direction_mₑ": {"at 2° from [10−1]": 2.4, "at 22° from the normal to the ab plane": 3.6, "along b": 20}, "electron_density_of_states_mass_mₑ": 6.4, "effective_density_of_conduction_states_at_300_K_per_cm3": 4e+20, "conduction_bottom_at": "near k = (0, 0.56, 0)", "distance_to_the_next_conduction_band_eV": 0.14, "hole_mass_mₑ": 5.5, "hole_masses_by_direction_mₑ": {"at 17° from c": 3.3, "at 17° from the normal to the bc plane": 4.7, "along b": 30}, "hole_density_of_states_mass_mₑ": 10, "effective_density_of_valence_states_at_300_K_per_cm3": 8.1e+20, "valence_top_at": "zone-boundary point k = (0, 1, 0)", "distance_to_the_next_valence_band_eV": 0.01}, "ground_state": {"method": "r²SCAN", "program": "our DFT code", "energy_above_hull_meV_per_atom": 0, "magnetic_order_without_4f_moments": "none"}, "notes_on_the_results": {"on_the_method": {"known_error": "We have no test on bands as narrow as its electrons' and holes', whose masses depend strongly on the functional, and whose real carriers often hop as small polarons."}}, "run_times": {"this_property": ["Our DFT code, r²SCAN single point with band energies, 5 runs (24 atoms, 3×3×3 k-mesh): from 9 s (bands at 222 k-points) to 40 s (bands at 320 k-points) on 16 vCPUs, summing to 2.1 min.", "Our DFT code, r²SCAN single point with band energies (24 atoms, 3×3×3 k-mesh, bands at 2 k-points): 14 s on 4 vCPUs (Intel Xeon).", "BoltzTraP2, band interpolation and Boltzmann transport (24 atoms, 12 bands, 532 irreducible k-points): 8 s on 4 vCPUs (AMD EPYC).", "Together these used 35 vCPU-minutes."]}}